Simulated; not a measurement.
{"material": "P6/mmm ZrB₂(10-11) on R-3m AgInO₂(01-12)", "family": "metals on semiconductors and insulators", "design": {"substrate": "AgInO2", "film": "ZrB2", "fit": 1}, "method": "One abrupt interface between two stoichiometric slabs in vacuum, at 0 K, with the film strained to the substrate. Indices are on the axes of each space group's standard setting. Each crystal was relaxed beforehand in r²SCAN+rVV10 in VASP. The learned potential PET-MAD ranked its faces and endings, and with D3 chose the arrangement, and but for magnetic metals and some other magnets set the film's thinning and inner displacements and each slab's far face, which DFT holds as they are. r²SCAN+rVV10 in our DFT code (PAW, 480 eV, dipole correction) relaxed up to 6 Å on each side of the interface, and the same atoms of each slab alone, for up to three pairs of endings. The values are those of the pair with the highest work of separation less the cost of its two cuts, which is the potential's less what the bare slabs gain in DFT. Band edges are those of the unstrained bulk crystals in HSE06, plus any spin–orbit shift from r²SCAN in VASP, lined up by the atoms' potentials in each slab's middle, and followed to the interface along any field there.", "check_against_measurements": {"summary": "The barriers were compared with published measurements on 249 pairs, whatever face was measured and with a pair's two barriers related by its measured gap, and were 0.45 eV off for electrons and 0.53 for holes (root mean square), with the largest misses on wide gaps. Their differences between two substrates under one metal beat predicting none, though for electrons only narrowly without the gaps of over 5 eV, but those between two metals on one substrate didn't: they were 0.44 eV off against 0.38, though 70% of those measured at 0.2 eV or more had the right sign. The works were compared with those of 62 pairs, mostly from liquid drops on ceramics or glass and then raised by 28% (the median by which the solid metals' calculated surface energies exceed their liquids' measured surface tensions), and were 0.76 J/m² too high on average, most of all on nitrides, SiC and diamond, and their differences were worse than predicting none (1.04 against 0.54 J/m²). The dipole is unchecked. Where two metals' barriers were calculated to differ by 0.65 eV or more, the measured difference was typically a third of that, so a ranking of metals is the calculation's, and may not hold in real contacts. The 25 electron barriers that were calculated at 0.6 eV or less, with 1.5 eV or more for holes, were 0.5 eV too low on average. About a fifth of the library was added after this comparison: most of its magnets, ordered alloys and semimetals, every crystal of over 24 atoms, and those with Pr, Nd or a noble gas. Eleven electron barriers with those metals, seven of them Cr's, were then 0.77 eV off, or 0.43 without Cr on BN, which was 2.2 eV too low. Three more were stopped unfinished.", "properties": {"electron barrier": {"bar": "missed, with an error in a change of substrate of 0.63 eV, against a bar of 0.40 and 1.31 for predicting no change", "least_change_taken_as_resolved": "0.65 eV"}, "hole barrier": {"bar": "missed, with an error in a change of substrate of 0.80 eV, against a bar of 0.40 and 1.71 for predicting no change", "least_change_taken_as_resolved": "0.8 eV"}}, "failed": {"a barrier's change between two metals on one substrate": "an error of 0.44 eV, against a bar of 0.40 and 0.38 for predicting no change", "work of separation": "an error in a change of 1.04 J/m², against a bar of 0.45 and 0.54 for predicting no change"}}, "known_limit": "Against measurements of liquid metals on crystals with a gap, this method's works of separation did worse than predicting no change. They are those of ideal, clean faces, and can be many times the measured ones, above all on diamond, SiC and nitrides. Our DFT code often warns that a k-mesh, which is shifted off Γ, lacks the crystal's symmetry. For 107 bulk crystals with that warning, the HSE06 gaps were within 0.1 eV of VASP's. Its effect on the slabs is untested.", "warnings": ["Nothing tests how far the two crystals would react in time, or whether this interface could be grown. Other faces, endings or oxygen contents can give very different values."], "caution": "Some of these results are doubtful; see the notes after them.", "substrate": {"formula": "AgInO2", "space_group": "R-3m", "lattice_lengths_A": [3.275, 3.275, 18.912], "face": "(01-12)", "cells_in_the_ending": 1, "outer_planes_before_relaxing": "O, AgIn at 0.6 Å, O at 1.2 Å, O at 2.7 Å", "on_the_relaxed_bare_face": "each element's outermost atom lies at a depth of 0.0 Å for O, 0.6 Å for In and 0.7 Å for Ag", "hse06_gap_eV": 1.62, "r2scan_rvv10_gap_without_spin_orbit_coupling_eV": 0.7, "spin_orbit_coupling_included": true, "bare_ionisation_energy_eV": 6.28, "bare_electron_affinity_eV": 4.67}, "film": {"formula": "ZrB2", "space_group": "P6/mmm", "lattice_lengths_A": [3.165, 3.165, 3.547], "face": "(10-11)", "cells_in_the_ending": 1, "outer_planes_before_relaxing": "B, Zr at 0.4 Å, B at 0.7 Å, B at 2.2 Å", "on_the_relaxed_bare_face": "each element's outermost atom lies at a depth of 0.0 Å for B and 0.2 Å for Zr", "note": "The lattice lengths are the unstrained crystal's, and the bare levels the strained film's.", "bare_work_function_eV": 4.22}, "fit": "3 cells of ZrB₂(10-11) on 2 of AgInO₂(01-12), with [01-1-1] along [2-1-10], in 43.1 Å² and 126 atoms; the film is strained by +3.6% and −2.2% in the plane and +0.1% along its normal", "values": {"electron_barrier_eV": 0.21, "hole_barrier_eV": 1.41, "work_of_separation_J_per_m2": 2.74, "shortest_distance_across_A": 1.43, "interface_dipole_eV": -0.66}, "standard_errors": {"electron_barrier_eV": 0.2, "hole_barrier_eV": 0.2, "interface_dipole_eV": 0.2}, "definitions": {"electron_barrier_eV": "The substrate's conduction edge less the Fermi level.", "hole_barrier_eV": "The Fermi level less the substrate's valence edge.", "work_of_separation_J_per_m2": "The energy to part the interface into two relaxed slabs, with the film still strained.", "shortest_distance_across_A": "The shortest distance between an atom of the substrate and one of the film.", "interface_dipole_eV": "How far joining raises the film's levels against the substrate's, from where a common vacuum level puts them.", "standard_errors": "Rough allowances for tied endings, a field in a slab, charge in r²SCAN's bands or a semimetal's gap on the k-mesh. They aren't statistical, and leave out the method's own error."}, "search": ["the learned potential PET-MAD, with D3's dispersion, relaxed 32 placings, and has a work of separation of 2.61 J/m² for this one", "AgInO₂ ends, before relaxing and in one cell of its face, in O, AgIn at 0.6 Å, O at 1.2 Å, O at 2.7 Å", "ZrB₂ ends, before relaxing and in one cell of its face, in B, Zr at 0.4 Å, B at 0.7 Å, B at 2.2 Å"], "other_endings": [], "bonding": "shortest distance across 1.43 Å (B–O, the film's atom first); contacts within 1.17 times their covalent radii and 0.7 Å of both atoms' shortest: B–O 4.6 per nm² at 1.43–1.44 Å, B–Ag 2.3 per nm² at 2.13 Å", "structure": {"cell_A": [[6.551, 0.0, 0.0], [0.0, 6.582, 0.0], [0.0, 0.0, 50.4]], "symbols": "O Ag In O O Ag In O O Ag In O O Ag In O O Ag In O O Ag In O O Ag In O O Ag In O O Ag In O O Ag In O O Ag In O O Ag In O O Ag In O O Ag In O O Ag In O O Ag In O O Ag In O O Ag In O B Zr B B Zr B B Zr B B Zr B B Zr B B Zr B B Zr B B Zr B B Zr B B Zr B B Zr B B Zr B B Zr B B Zr B B Zr B B Zr B B Zr B B Zr B", "substrate_atoms": 72, "positions_from_the_learned_potential_A": [[6.55, 2.05, 7.05], [0.0, 0.08, 7.74], [1.64, 3.17, 7.69], [6.55, 4.59, 8.15], [1.64, 2.88, 9.82], [1.64, 0.89, 10.41], [0.0, 4.2, 10.33], [1.64, 5.47, 10.94], [0.0, 3.68, 12.45], [0.0, 1.69, 13.05], [1.64, 4.98, 13.05], [0.0, 6.29, 13.65], [1.64, 4.49, 15.17], [1.64, 2.51, 15.77], [0.0, 5.8, 15.77], [1.64, 0.52, 16.36], [0.0, 5.31, 17.89], [0.0, 3.32, 18.48], [1.64, 0.03, 18.48], [0.0, 1.33, 19.08], [1.64, 6.12, 20.6], [1.64, 4.14, 21.2], [0.0, 0.85, 21.2], [1.64, 2.15, 21.8], [0.0, 0.36, 23.32], [0.0, 4.95, 23.92], [1.64, 1.66, 23.92], [0.0, 2.96, 24.51], [1.66, 1.18, 26.02], [1.61, 5.74, 26.35], [6.54, 2.42, 26.65], [1.64, 3.78, 26.97], [6.48, 1.69, 28.68], [0.03, 6.05, 28.75], [1.63, 3.97, 29.11], [5.97, 5.91, 31.11], [3.27, 2.05, 7.05], [3.28, 0.08, 7.74], [4.91, 3.17, 7.69], [3.28, 4.59, 8.15], [4.91, 2.88, 9.82], [4.92, 0.89, 10.41], [3.28, 4.2, 10.33], [4.91, 5.47, 10.94], [3.28, 3.68, 12.45], [3.28, 1.69, 13.05], [4.91, 4.98, 13.05], [3.28, 6.29, 13.65], [4.91, 4.49, 15.17], [4.91, 2.51, 15.77], [3.28, 5.8, 15.77], [4.91, 0.52, 16.36], [3.28, 5.31, 17.89], [3.28, 3.32, 18.48], [4.91, 0.03, 18.48], [3.28, 1.33, 19.08], [4.91, 6.12, 20.6], [4.91, 4.14, 21.2], [3.28, 0.85, 21.2], [4.91, 2.15, 21.8], [3.28, 0.36, 23.32], [3.28, 4.95, 23.92], [4.91, 1.66, 23.92], [3.28, 2.96, 24.51], [4.89, 1.12, 26.03], [4.89, 5.64, 26.54], [3.31, 2.46, 26.64], [4.96, 3.72, 27.43], [3.07, 2.31, 28.77], [1.71, 1.24, 30.13], [4.93, 2.86, 29.59], [3.16, 4.46, 30.72], [4.53, 3.02, 43.35], [0.46, 2.72, 43.11], [5.18, 4.56, 42.88], [4.35, 5.4, 41.33], [4.69, 2.86, 40.94], [0.67, 2.51, 40.63], [6.43, 3.32, 39.15], [4.58, 5.17, 38.8], [4.95, 2.61, 38.45], [4.12, 3.43, 36.99], [0.12, 3.07, 36.64], [4.82, 4.91, 36.27], [6.22, 1.33, 34.8], [4.38, 3.18, 34.45], [0.37, 2.85, 34.12], [6.14, 3.63, 32.68], [6.42, 1.1, 32.32], [4.77, 2.81, 32.01], [0.16, 5.22, 43.35], [2.65, 4.92, 43.11], [0.82, 0.17, 42.88], [6.53, 1.01, 41.33], [0.33, 5.05, 40.94], [2.86, 4.71, 40.63], [2.06, 5.51, 39.15], [0.21, 0.78, 38.8], [0.58, 4.8, 38.45], [6.31, 5.63, 36.99], [2.31, 5.26, 36.65], [0.46, 0.54, 36.28], [1.85, 3.53, 34.81], [6.54, 5.37, 34.54], [2.52, 5.02, 34.09], [1.67, 5.88, 32.74], [2.09, 3.34, 32.25], [0.21, 5.15, 32.08], [2.35, 0.83, 43.35], [4.83, 0.53, 43.11], [3.0, 2.37, 42.88], [2.16, 3.21, 41.33], [2.51, 0.67, 40.94], [5.04, 0.32, 40.63], [4.24, 1.12, 39.15], [2.4, 2.97, 38.8], [2.76, 0.41, 38.45], [1.94, 1.24, 36.99], [4.49, 0.87, 36.63], [2.65, 2.73, 36.27], [4.02, 5.72, 34.8], [2.2, 1.0, 34.51], [4.72, 0.62, 34.11], [3.9, 1.44, 32.63], [4.16, 5.51, 32.18], [2.39, 0.77, 32.1]], "relaxed_positions_A": [[6.55, 2.05, 7.05], [0.0, 0.08, 7.74], [1.64, 3.17, 7.69], [6.55, 4.59, 8.15], [1.64, 2.88, 9.82], [1.64, 0.89, 10.41], [0.0, 4.2, 10.33], [1.64, 5.47, 10.94], [0.0, 3.68, 12.45], [0.0, 1.69, 13.05], [1.64, 4.98, 13.05], [0.0, 6.29, 13.65], [1.64, 4.49, 15.17], [1.64, 2.51, 15.77], [0.0, 5.8, 15.77], [1.64, 0.52, 16.36], [0.0, 5.31, 17.89], [0.0, 3.32, 18.48], [1.64, 0.03, 18.48], [0.0, 1.33, 19.08], [1.64, 6.12, 20.6], [1.64, 4.14, 21.2], [0.0, 0.85, 21.2], [1.64, 2.15, 21.8], [0.0, 0.36, 23.32], [0.0, 4.95, 23.92], [1.64, 1.66, 23.92], [0.0, 2.96, 24.51], [1.59, 1.21, 26.08], [1.54, 5.78, 26.62], [6.51, 2.51, 26.67], [1.55, 3.83, 27.32], [6.31, 2.24, 28.88], [-1.12, 6.65, 29.07], [1.53, 3.36, 29.49], [6.49, 5.69, 31.42], [3.27, 2.05, 7.05], [3.28, 0.08, 7.74], [4.91, 3.17, 7.69], [3.28, 4.59, 8.15], [4.91, 2.88, 9.82], [4.92, 0.89, 10.41], [3.28, 4.2, 10.33], [4.91, 5.47, 10.94], [3.28, 3.68, 12.45], [3.28, 1.69, 13.05], [4.91, 4.98, 13.05], [3.28, 6.29, 13.65], [4.91, 4.49, 15.17], [4.91, 2.51, 15.77], [3.28, 5.8, 15.77], [4.91, 0.52, 16.36], [3.28, 5.31, 17.89], [3.28, 3.32, 18.48], [4.91, 0.03, 18.48], [3.28, 1.33, 19.08], [4.91, 6.12, 20.6], [4.91, 4.14, 21.2], [3.28, 0.85, 21.2], [4.91, 2.15, 21.8], [3.28, 0.36, 23.32], [3.28, 4.95, 23.92], [4.91, 1.66, 23.92], [3.28, 2.96, 24.51], [4.87, 1.23, 26.04], [4.88, 5.8, 26.36], [3.21, 2.52, 26.64], [4.86, 3.85, 26.96], [3.34, 2.35, 28.77], [3.01, 0.85, 30.33], [4.85, 3.89, 29.13], [4.39, 3.45, 31.36], [5.02, 2.75, 43.69], [0.95, 2.45, 43.45], [5.67, 4.29, 43.22], [4.84, 5.13, 41.67], [5.18, 2.59, 41.28], [1.16, 2.24, 40.97], [6.91, 3.04, 39.49], [5.07, 4.9, 39.14], [5.43, 2.34, 38.79], [4.61, 3.16, 37.33], [0.6, 2.81, 36.97], [5.3, 4.66, 36.62], [6.69, 1.09, 35.15], [4.84, 2.94, 34.83], [0.82, 2.59, 34.44], [6.59, 3.37, 33.01], [6.88, 0.85, 32.62], [5.1, 2.7, 32.36], [0.65, 4.95, 43.69], [3.13, 4.65, 43.45], [1.31, -0.1, 43.22], [7.02, 0.74, 41.67], [0.81, 4.78, 41.28], [3.35, 4.43, 40.97], [2.55, 5.24, 39.49], [0.7, 0.51, 39.14], [1.07, 4.53, 38.79], [6.8, 5.36, 37.33], [2.78, 5.0, 36.97], [0.94, 0.27, 36.62], [2.31, 3.27, 35.14], [7.03, 5.13, 34.83], [3.0, 4.76, 34.43], [2.2, 5.58, 33.01], [2.53, 3.07, 32.56], [0.72, 4.87, 32.29], [2.83, 0.56, 43.69], [5.32, 0.26, 43.45], [3.49, 2.1, 43.22], [2.65, 2.94, 41.67], [3.0, 0.39, 41.28], [5.53, 0.05, 40.97], [4.73, 0.85, 39.49], [2.89, 2.7, 39.14], [3.25, 0.14, 38.79], [2.43, 0.97, 37.33], [4.97, 0.61, 36.97], [3.12, 2.46, 36.62], [4.49, 5.47, 35.14], [2.66, 0.73, 34.82], [5.2, 0.39, 34.43], [4.38, 1.21, 33.0], [4.69, 5.28, 32.61], [2.87, 0.49, 32.42]], "largest_force_eV_per_A": 0.021}, "notes_on_the_results": {"warnings": ["The Fermi level has reached r²SCAN's own conduction band, whose carriers hold it back, so the barriers are less sure. The edges are read just behind the relaxed atoms.", "The joined cell has rearranged, moving an atom of O in AgInO₂ by 2.1 Å, and another search could end elsewhere.", "The crystals have begun to react or mix, and the values include that. These atoms have lost at least half of their shortest bonds to their own crystal, and are bonded to the other: 2 O of AgInO₂ (from In to B) and 1 Ag of AgInO₂ (from O to B)."]}, "run_times": ["structure search with the learned potential PET-MAD and D3 (126 atoms): 209 s on 16 vCPUs (AMD EPYC).", "r²SCAN+rVV10 potentials and edges of a bulk crystal in our DFT code (4 atoms): 7 s on 16 vCPUs (Intel Xeon).", "HSE06 band edges of a bulk crystal in our DFT code (4 atoms): 6 s on 16 vCPUs (AMD EPYC).", "r²SCAN+rVV10 relaxation of a slab in our DFT code, 4 runs (54 to 126 atoms): 105 to 3,266 s each on 16 vCPUs (Intel Xeon).", "r²SCAN+rVV10 single point of a slab in our DFT code, 3 runs (54 to 126 atoms): 54 to 656 s each on 16 vCPUs (Intel Xeon)."]}